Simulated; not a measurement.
{"material": "P-4m2 AlGaAs₂(112) [zincblende (110)] on Pnma LaLuO₃(100)", "family": "junctions of semiconductors and insulators", "design": {"substrate": "LaLuO3", "film": "AlGaAs2", "fit": 1}, "method": "One abrupt interface between two stoichiometric slabs in vacuum, at 0 K, with the film strained to the substrate. Indices are on the axes of each space group's standard setting. Each crystal was relaxed beforehand in r²SCAN+rVV10 in VASP. The learned potential PET-MAD ranked its faces and endings, and with D3 chose the arrangement, and but for magnetic metals and some other magnets set the film's thinning and inner displacements and each slab's far face, which DFT holds as they are. r²SCAN+rVV10 in our DFT code (PAW, 480 eV, dipole correction) relaxed up to 6 Å on each side of the interface, and the same atoms of each slab alone, for up to three pairs of endings. The values are those of the pair with the highest work of separation less the cost of its two cuts, which is the potential's less what the bare slabs gain in DFT. Band edges are those of the unstrained bulk crystals in HSE06, plus any spin–orbit shift from r²SCAN in VASP, lined up by the atoms' potentials in each slab's middle, and followed to the interface along any field there.", "check_against_measurements": {"summary": "The valence offsets were compared with published measurements on 103 pairs, whatever face was measured, and the conduction offsets on 40, many of them derived from measured gaps. They were 0.91 and 0.93 eV off (root mean square). Half of the valence offsets were within 0.38 eV, but 19 missed by over 1 eV, and the worst by 3.9 eV. Sorted afterwards, those with a face that is said to be made neutral by a partly filled plane, or with a warning of a field, did no better than predicting no change, and those with a gap of over 6 eV were about 1.2 eV off. The work and the dipole are unchecked. About a fifth of the library was added after this comparison: most of its magnets, ordered alloys and semimetals, every crystal of over 24 atoms, and those with Pr, Nd or a noble gas.", "properties": {"valence offset": {"bar": "missed, with a mean error in a change of 0.92 eV, against a bar of 0.35 and 1.76 for predicting no change", "least_change_taken_as_resolved": "0.95 eV"}, "conduction offset": {"bar": "missed, with a mean error in a change of 0.70 eV, against a bar of 0.35 and 1.42 for predicting no change", "least_change_taken_as_resolved": "0.95 eV"}}}, "known_limit": "Where our DFT code holds a lanthanide's 4f shell in the core, it uses pslibrary's PAW files with an added f projector. That projector was set by agreement with VASP, so a repeat in VASP isn't wholly independent.", "warnings": ["The 4f electrons of Lu are held in the core, as for a trivalent atom, by pslibrary's PAW files with an added f projector that was set by agreement with VASP.", "AlGaAs₂ is a small ordered cell, which stands for a crystal whose mixed atoms are usually disordered. Its gap and band edges may differ from a random one's by a few tenths of an eV.", "Nothing tests how far the two crystals would react in time, or whether this interface could be grown. Other faces, endings or oxygen contents can give very different values."], "substrate": {"formula": "LaLuO3", "space_group": "Pnma", "lattice_lengths_A": [5.956, 8.295, 5.778], "face": "(100)", "cells_in_the_ending": 1, "outer_planes_before_relaxing": "O₂, LaLu₂O at 1.0 Å, LaO at 1.5 Å, O₂ at 2.3 Å", "on_the_relaxed_bare_face": "each element's outermost atom lies at a depth of 0.0 Å for O, 0.7 Å for La and 0.9 Å for Lu", "hse06_gap_eV": 6.56, "r2scan_rvv10_gap_without_spin_orbit_coupling_eV": 5.11, "spin_orbit_coupling_included": true, "bare_ionisation_energy_eV": 6.6, "bare_electron_affinity_eV": 0.04}, "film": {"formula": "AlGaAs2", "space_group": "P-4m2", "lattice_lengths_A": [3.996, 3.996, 5.672], "face": "(112)", "cells_in_the_ending": 1, "outer_planes_before_relaxing": "AlGaAs₂, AlGaAs₂ at 2.0 Å", "on_the_relaxed_bare_face": "each element's outermost atom lies at a depth of 0.0 Å for As, 0.7 Å for Ga and 0.7 Å for Al", "note": "The lattice lengths are the unstrained crystal's, and the bare levels the strained film's.", "hse06_gap_eV": 1.75, "r2scan_rvv10_gap_without_spin_orbit_coupling_eV": 1.46, "spin_orbit_coupling_included": true, "bare_ionisation_energy_eV": 5.56, "bare_electron_affinity_eV": 3.81}, "fit": "1 cell of AlGaAs₂(112) on 1 of LaLuO₃(100), with [1-10] along [001], in 47.9 Å² and 114 atoms; the film is strained by +3.6% and +2.2% in the plane and −1.3% along its normal", "values": {"valence_offset_eV": 2.68, "conduction_offset_eV": -2.13, "work_of_separation_J_per_m2": 1.74, "shortest_distance_across_A": 1.77, "interface_dipole_eV": 1.64, "alignment": "straddling (type I), with the lower conduction edge in AlGaAs₂ and the higher valence edge in AlGaAs₂"}, "standard_errors": {}, "definitions": {"valence_offset_eV": "The film's valence edge less the substrate's.", "conduction_offset_eV": "The film's conduction edge less the substrate's.", "work_of_separation_J_per_m2": "The energy to part the interface into two relaxed slabs, with the film still strained.", "shortest_distance_across_A": "The shortest distance between an atom of the substrate and one of the film.", "interface_dipole_eV": "How far joining raises the film's levels against the substrate's, from where a common vacuum level puts them."}, "search": ["the learned potential PET-MAD, with D3's dispersion, relaxed 32 placings, and has a work of separation of 1.76 J/m² for this one", "LaLuO₃ ends, before relaxing and in one cell of its face, in O₂, LaLu₂O at 1.0 Å, LaO at 1.5 Å, O₂ at 2.3 Å", "AlGaAs₂ ends, before relaxing and in one cell of its face, in AlGaAs₂, AlGaAs₂ at 2.0 Å", "AlGaAs₂'s indices are on its ordered cell's axes, and its (112) is the (110) face of its parent zincblende"], "other_endings": [], "bonding": "shortest distance across 1.77 Å (Al–O, the film's atom first); contacts within 1.17 times their covalent radii and 0.7 Å of both atoms' shortest: Al–O 2.1 per nm² at 1.77 Å, Ga–O 2.1 per nm² at 1.90 Å, As–La 4.2 per nm² at 3.02–3.22 Å, As–Lu 6.3 per nm² at 3.50–3.57 Å", "structure": {"cell_A": [[5.778, 0.0, 0.0], [0.0, 8.295, 0.0], [0.0, 0.0, 56.0]], "symbols": "O O La O Lu Lu O La O O O O La O Lu Lu O La O O O O La O Lu Lu O La O O O O La O Lu Lu O La O O O O La O Lu Lu O La O O O O La O Lu Lu O La O O O O La O Lu Lu O La O O As Ga Al As As Ga Al As As Ga Al As As Ga Al As As Ga Al As As Ga Al As As Ga Al As As Ga Al As As Ga Al As As Ga Al As As Ga Al As", "substrate_atoms": 70, "positions_from_the_learned_potential_A": [[3.69, 4.01, 7.41], [3.69, 0.13, 7.41], [2.97, 6.22, 8.06], [0.62, 2.07, 7.96], [5.63, 0.1, 8.31], [5.63, 4.05, 8.31], [5.24, 6.22, 8.47], [2.86, 2.08, 8.42], [1.67, 4.7, 9.45], [1.67, 7.74, 9.45], [4.71, 3.67, 10.13], [4.71, 0.48, 10.13], [0.13, 6.22, 10.9], [2.21, 2.07, 10.92], [2.87, 0.0, 11.22], [2.87, 4.14, 11.22], [3.55, 6.22, 11.47], [5.71, 2.07, 11.58], [1.13, 4.66, 12.42], [1.13, 7.78, 12.42], [4.02, 3.64, 13.05], [4.02, 0.51, 13.05], [2.81, 6.22, 13.94], [0.67, 2.07, 13.94], [0.0, 0.0, 14.23], [0.0, 4.15, 14.23], [5.1, 6.22, 14.51], [2.97, 2.07, 14.52], [1.76, 4.66, 15.4], [1.76, 7.78, 15.4], [4.65, 3.64, 16.03], [4.65, 0.51, 16.03], [0.08, 6.22, 16.91], [2.22, 2.07, 16.92], [2.89, 0.0, 17.2], [2.89, 4.15, 17.2], [3.56, 6.22, 17.49], [5.7, 2.07, 17.49], [1.13, 4.66, 18.38], [1.13, 7.78, 18.38], [4.02, 3.64, 19.01], [4.02, 0.51, 19.01], [2.81, 6.22, 19.89], [0.67, 2.07, 19.9], [0.0, 0.0, 20.18], [0.0, 4.15, 20.18], [5.1, 6.22, 20.46], [2.97, 2.07, 20.47], [1.76, 4.66, 21.36], [1.76, 7.78, 21.36], [4.64, 3.6, 21.95], [4.63, 0.55, 21.94], [0.06, 6.22, 23.07], [2.27, 2.07, 23.0], [2.91, 8.28, 23.09], [2.91, 4.16, 23.1], [3.49, 6.22, 23.37], [5.69, 2.07, 23.44], [1.2, 4.53, 24.38], [1.2, 7.9, 24.38], [4.09, 3.7, 24.92], [4.1, 0.44, 24.91], [2.92, 6.24, 25.75], [0.51, 2.07, 25.77], [0.03, 8.23, 26.18], [0.03, 4.21, 26.17], [5.25, 6.22, 25.62], [2.77, 2.06, 25.97], [2.0, 4.34, 27.14], [2.01, 8.13, 27.09], [4.35, 6.26, 48.59], [3.18, 4.21, 47.93], [3.18, 0.04, 47.94], [4.32, 2.12, 48.58], [1.28, 0.05, 46.43], [5.65, 6.27, 46.48], [5.65, 2.12, 46.51], [1.28, 4.19, 46.41], [4.21, 2.14, 44.47], [2.78, 0.06, 44.44], [2.78, 4.2, 44.43], [4.19, 6.27, 44.45], [1.29, 4.22, 42.48], [5.66, 2.13, 42.47], [5.65, 6.28, 42.48], [1.29, 0.05, 42.47], [4.18, 6.28, 40.5], [2.77, 4.2, 40.5], [2.77, 0.05, 40.5], [4.18, 2.12, 40.5], [1.29, 0.05, 38.53], [5.66, 6.27, 38.52], [5.65, 2.12, 38.53], [1.29, 4.18, 38.52], [4.18, 2.12, 36.55], [2.77, 0.04, 36.55], [2.77, 4.18, 36.55], [4.18, 6.25, 36.55], [1.29, 4.19, 34.58], [5.66, 2.1, 34.57], [5.65, 6.25, 34.58], [1.29, 0.02, 34.57], [4.16, 6.26, 32.63], [2.77, 4.17, 32.6], [2.77, 0.05, 32.62], [4.2, 2.1, 32.59], [1.27, 0.05, 30.66], [5.66, 6.26, 30.68], [5.65, 2.13, 30.6], [1.28, 4.19, 30.63], [4.25, 2.14, 28.6], [2.84, 8.24, 28.79], [2.81, 4.28, 28.71], [4.36, 6.27, 28.63]], "relaxed_positions_A": [[3.69, 4.01, 7.41], [3.69, 0.13, 7.41], [2.97, 6.22, 8.06], [0.62, 2.07, 7.96], [5.63, 0.1, 8.31], [5.63, 4.05, 8.31], [5.24, 6.22, 8.47], [2.86, 2.08, 8.42], [1.67, 4.7, 9.45], [1.67, 7.74, 9.45], [4.71, 3.67, 10.13], [4.71, 0.48, 10.13], [0.13, 6.22, 10.9], [2.21, 2.07, 10.92], [2.87, 0.0, 11.22], [2.87, 4.14, 11.22], [3.55, 6.22, 11.47], [5.71, 2.07, 11.58], [1.13, 4.66, 12.42], [1.13, 7.78, 12.42], [4.02, 3.64, 13.05], [4.02, 0.51, 13.05], [2.81, 6.22, 13.94], [0.67, 2.07, 13.94], [0.0, 0.0, 14.23], [0.0, 4.15, 14.23], [5.1, 6.22, 14.51], [2.97, 2.07, 14.52], [1.76, 4.66, 15.4], [1.76, 7.78, 15.4], [4.65, 3.64, 16.03], [4.65, 0.51, 16.03], [0.08, 6.22, 16.91], [2.22, 2.07, 16.92], [2.89, 0.0, 17.2], [2.89, 4.15, 17.2], [3.56, 6.22, 17.49], [5.7, 2.07, 17.49], [1.13, 4.66, 18.38], [1.13, 7.78, 18.38], [4.02, 3.64, 19.01], [4.02, 0.51, 19.01], [2.81, 6.22, 19.89], [0.67, 2.07, 19.9], [0.0, 0.0, 20.18], [0.0, 4.15, 20.18], [5.1, 6.22, 20.46], [2.97, 2.07, 20.47], [1.76, 4.66, 21.36], [1.76, 7.78, 21.36], [4.64, 3.62, 21.96], [4.64, 0.53, 21.95], [0.06, 6.22, 23.06], [2.28, 2.07, 23.0], [2.91, 8.28, 23.09], [2.91, 4.16, 23.09], [3.48, 6.22, 23.36], [5.7, 2.07, 23.43], [1.21, 4.53, 24.38], [1.2, 7.92, 24.37], [4.09, 3.72, 24.91], [4.08, 0.42, 24.91], [2.92, 6.24, 25.75], [0.49, 2.07, 25.76], [0.04, 8.23, 26.15], [0.04, 4.21, 26.15], [5.27, 6.22, 25.62], [2.76, 2.06, 25.96], [1.98, 4.34, 27.14], [1.98, 8.13, 27.09], [4.36, 6.27, 48.6], [3.19, 4.21, 47.94], [3.18, 0.04, 47.95], [4.33, 2.13, 48.58], [1.28, 0.06, 46.44], [5.65, 6.28, 46.49], [5.65, 2.13, 46.52], [1.29, 4.2, 46.41], [4.22, 2.14, 44.48], [2.79, 0.07, 44.45], [2.78, 4.21, 44.44], [4.2, 6.28, 44.46], [1.3, 4.22, 42.49], [5.67, 2.14, 42.48], [5.66, 6.29, 42.49], [1.3, 0.06, 42.48], [4.19, 6.29, 40.51], [2.78, 4.21, 40.51], [2.77, 0.06, 40.51], [4.19, 2.12, 40.51], [1.3, 0.06, 38.54], [5.67, 6.27, 38.53], [5.66, 2.12, 38.54], [1.3, 4.19, 38.53], [4.19, 2.13, 36.56], [2.78, 0.05, 36.56], [2.77, 4.19, 36.56], [4.19, 6.26, 36.56], [1.3, 4.19, 34.59], [5.67, 2.11, 34.58], [5.66, 6.26, 34.59], [1.3, 0.03, 34.58], [4.18, 6.27, 32.62], [2.78, 4.18, 32.61], [2.78, 0.05, 32.61], [4.2, 2.11, 32.6], [1.28, 0.05, 30.64], [5.68, 6.25, 30.68], [5.65, 2.13, 30.61], [1.3, 4.19, 30.63], [4.26, 2.13, 28.59], [2.86, 8.25, 28.77], [2.81, 4.26, 28.7], [4.35, 6.25, 28.64]], "largest_force_eV_per_A": 0.008}, "run_times": ["structure search with the learned potential PET-MAD and D3 (114 atoms): 256 s on 16 vCPUs (AMD EPYC).", "r²SCAN+rVV10 potentials and edges of a bulk crystal in our DFT code (20 atoms): 13 s on 16 vCPUs (AMD EPYC).", "HSE06 band edges of a bulk crystal in our DFT code (20 atoms): 108 s on 60 vCPUs (AMD EPYC).", "r²SCAN+rVV10 potentials and edges of a bulk crystal in our DFT code (4 atoms): 7 s on 16 vCPUs (Intel Xeon).", "HSE06 band edges of a bulk crystal in our DFT code (4 atoms): 9 s on 16 vCPUs (AMD EPYC).", "r²SCAN+rVV10 relaxation of a slab in our DFT code, 2 runs (70 to 114 atoms): 485 to 3,181 s each on 16 vCPUs (Intel Xeon).", "r²SCAN+rVV10 single point of a slab in our DFT code, 2 runs (70 to 114 atoms): 202 to 898 s each on 16 vCPUs (Intel Xeon).", "r²SCAN+rVV10 relaxation of a slab in our DFT code (44 atoms): 61 s on 16 vCPUs (Intel Xeon).", "r²SCAN+rVV10 single point of a slab in our DFT code (44 atoms): 39 s on 16 vCPUs (Intel Xeon)."]}